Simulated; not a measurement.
{"title": "Electromigration through the bulk of Zr3Al: activation energies and diffusion coefficients", "crystal": {"formula": "Zr3Al", "structure": "L12", "space group": "Pm-3m (221)", "r²SCAN conventional cell's edges in Å, and its angles": [4.377, 4.377, 4.377, 90.0, 90.0, 90.0]}, "method": "Plane-wave PAW DFT in our DFT code, in a periodic cell of 108 sites, at the perfect crystal's lattice at 0 K, with no spin–orbit coupling or zero-point energy. The learned potential PET-MAD proposed the starting structures, and gives none of the values. Structures and vibrations are r²SCAN's, without spin, with 0.25 eV of Gaussian smearing and k-points about 0.24 Å⁻¹ apart. Energies are single points on an interpolated mesh that is three times as fine, extrapolated from 0.15 eV of smearing to none, each with a search for lower electronic and magnetic states at 0.34 Å⁻¹. PBEsol and RPBE take those structures, scaled to their own volumes of the crystal. The smooth cutoff's middle is 360 eV in r²SCAN and 360 eV in the others. Each energy is corrected to zero pressure, by r²SCAN's stress and bulk modulus. Saddles are from climbing-image elastic bands, and each carrier counts only the lowest routes that were found. The Zr interstitial needed a wider cell, of 128 sites, which has its own k-points, and its softest vibrations raised to 1.0 THz.", "lab_check": "This method missed its lab check. The main method differed from the measured values of 12 energies of vacancies' formation and migration by 12% on average; 5 elements' activation energies of self-diffusion by 3% on average; 5 elements' diffusion coefficients at high temperatures by a factor of 6.9 on average (all too low); 7 tracers' activation energies in compounds by 27% on average (5 too high); and 4 tracers' diffusion coefficients in compounds by a factor of 110 on average (all too low). Those are in Al, Co, Cu, Mo, MoSi2, Ni2Si, Ni3Al, NiAl, TiAl and W, and we found no firm value for Ru, Rh or Ir. Only the compounds' tracers were outside our limits. Compounds were taken as exactly stoichiometric, though a slight excess of one element can move their energies by more than these misses.", "our_tests": "In r²SCAN, in five or six crystals of high symmetry, cells of over twice the size moved 24 single defects' formation energies by 2% on average (0.13 eV at most), and 10 vacancies' barriers by 2% (0.08 eV). One of those cells' 9 searches for an interstitial missed its lowest form, by 0.2 eV. Denser k-points moved such energies by under 1% on average, and prefactors by up to threefold. A second search, on another potential, repeated 20 of 20 defects' barriers, and VASP's single points differed on 13 by under 1% on average (0.04 eV at most). A search can still miss a lower form or route. ", "about": "A current moves atoms by biasing their diffusion, and this gives that diffusion through the bulk, from the listed carriers alone. Their walks' count of parallel paths can be threefold off. A narrow line's surfaces and boundaries are usually faster. An activation energy is the slope of an Arrhenius plot at 300 °C, and includes the carrier's formation. An element's D is its drift speed under a unit force on its atoms, times kT. It counts only net transport. Cycles that swap like atoms add nothing to it, so a tracer can diffuse many times faster, with a lower activation energy. The faster element's drift first changes the composition, while a void needs whole formula units to leave, whose D is that with the composition kept. The divacancy has one vacancy of each element, and an antisite's vacancy is on the sites that the antisite has joined. Defects are dilute and in equilibrium, which a real film may be far from at 400 °C or less. All methods take their entropies from r²SCAN's classical harmonic vibrations, with any under 1.0 THz raised to that, and with an even thermal expansion to first order. Electrons' and spins' entropies are left out. A compound's formation energies are effective ones: the slope of the Arrhenius plot of a defect's number at 300 °C, at a fixed composition, which is about zero for the defect that holds an excess. An excess of either element is held in solution, though a real crystal may shed it as another phase. The temperatures stand for a working chip, an accelerated test and the hottest step in making its wiring, at zero pressure. The current's force isn't calculated here.", "carriers that rest as other defects, in r²SCAN": {"Zr interstitial": "Zr on Al's site and Al interstitial"}, "by composition": {"stoichiometric": {"in any direction": {"each carrier's activation energy at its limiting saddle, eV": {"Al vacancy": {"r²SCAN": 4.64, "PBEsol": 4.49, "RPBE": 4.19}, "Zr vacancy": {"r²SCAN": 3.21, "PBEsol": 3.19, "RPBE": 2.96}, "Al antisite with a vacancy": {"r²SCAN": 3.92, "PBEsol": 3.96, "RPBE": 3.62}, "divacancy": {"r²SCAN": 6.2, "PBEsol": 5.96, "RPBE": 5.6}, "Al interstitial": {"r²SCAN": 3.97, "PBEsol": 4.11, "RPBE": 3.78}, "Zr interstitial": {"r²SCAN": 4.93, "PBEsol": 4.89, "RPBE": 4.76}}, "Al": {"set mainly, in r²SCAN at 300 °C, by the": "Al interstitial", "shares in that control, as d ln D / d ln(the carrier's rate)": {"Al antisite with a vacancy": 0.47, "Al interstitial": 0.53}, "activation energy, eV": {"r²SCAN": 3.93, "PBEsol": 3.96, "RPBE": 3.62, "spread": "0.34 eV, or 9% of their mean size"}, "r²SCAN prefactor, cm²/s": 10.0, "r²SCAN activation volume, in atoms' volumes": 0.65, "log10 of D, in cm²/s": {"100 °C": {"r²SCAN": -52.0, "PBEsol": -52.7, "RPBE": -48.1, "spread": 4.6}, "300 °C": {"r²SCAN": -33.4, "PBEsol": -34.0, "RPBE": -31.0, "spread": 3.0}, "400 °C": {"r²SCAN": -28.3, "PBEsol": -28.8, "RPBE": -26.3, "spread": 2.5}}}, "Zr": {"set mainly, in r²SCAN at 300 °C, by the": "Zr vacancy", "activation energy, eV": {"r²SCAN": 3.21, "PBEsol": 3.19, "RPBE": 2.96, "spread": "0.25 eV, or 8% of their mean size"}, "r²SCAN prefactor, cm²/s": 0.3, "r²SCAN activation volume, in atoms' volumes": 0.66, "log10 of D, in cm²/s": {"100 °C": {"r²SCAN": -43.9, "PBEsol": -43.6, "RPBE": -40.5, "spread": 3.4}, "300 °C": {"r²SCAN": -28.8, "PBEsol": -28.6, "RPBE": -26.6, "spread": 2.2}, "400 °C": {"r²SCAN": -24.6, "PBEsol": -24.4, "RPBE": -22.7, "spread": 1.9}}}, "whole formula units": {"set mainly, in r²SCAN at 300 °C, by the": "Al interstitial", "shares in that control, as d ln D / d ln(the carrier's rate)": {"Al antisite with a vacancy": 0.47, "Al interstitial": 0.53}, "activation energy, eV": {"r²SCAN": 3.93, "PBEsol": 3.96, "RPBE": 3.62, "spread": "0.34 eV, or 9% of their mean size"}, "r²SCAN prefactor, cm²/s": 60.0, "r²SCAN activation volume, in atoms' volumes": 0.65, "log10 of D, in cm²/s": {"100 °C": {"r²SCAN": -51.4, "PBEsol": -52.1, "RPBE": -47.5, "spread": 4.6}, "300 °C": {"r²SCAN": -32.8, "PBEsol": -33.4, "RPBE": -30.4, "spread": 3.0}, "400 °C": {"r²SCAN": -27.7, "PBEsol": -28.2, "RPBE": -25.7, "spread": 2.5}}}}}, "0.2 at.% more Al": {"in any direction": {"each carrier's activation energy at its limiting saddle, eV": {"Al vacancy": {"r²SCAN": 5.29, "PBEsol": 5.15, "RPBE": 4.79}, "Zr vacancy": {"r²SCAN": 2.99, "PBEsol": 2.97, "RPBE": 2.76}, "Al antisite with a vacancy": {"r²SCAN": 2.85, "PBEsol": 2.85, "RPBE": 2.63}, "divacancy": {"r²SCAN": 6.63, "PBEsol": 6.4, "RPBE": 6.0}, "Al interstitial": {"r²SCAN": 3.33, "PBEsol": 3.45, "RPBE": 3.19}, "Zr interstitial": {"r²SCAN": 5.15, "PBEsol": 5.11, "RPBE": 4.95}}, "Al": {"set mainly, in r²SCAN at 300 °C, by the": "Al antisite with a vacancy", "activation energy, eV": {"r²SCAN": 2.84, "PBEsol": 2.85, "RPBE": 2.62, "spread": "0.22 eV, or 8% of their mean size"}, "r²SCAN prefactor, cm²/s": 0.0002, "r²SCAN activation volume, in atoms' volumes": 0.64, "log10 of D, in cm²/s": {"100 °C": {"r²SCAN": -42.0, "PBEsol": -42.1, "RPBE": -39.1, "spread": 3.0}, "300 °C": {"r²SCAN": -28.6, "PBEsol": -28.7, "RPBE": -26.7, "spread": 2.0}, "400 °C": {"r²SCAN": -24.9, "PBEsol": -25.0, "RPBE": -23.3, "spread": 1.7}}}, "Zr": {"set mainly, in r²SCAN at 300 °C, by the": "Zr vacancy", "activation energy, eV": {"r²SCAN": 2.97, "PBEsol": 2.96, "RPBE": 2.75, "spread": "0.23 eV, or 8% of their mean size"}, "r²SCAN prefactor, cm²/s": 0.03, "r²SCAN activation volume, in atoms' volumes": 0.63, "log10 of D, in cm²/s": {"100 °C": {"r²SCAN": -41.6, "PBEsol": -41.4, "RPBE": -38.5, "spread": 3.1}, "300 °C": {"r²SCAN": -27.7, "PBEsol": -27.5, "RPBE": -25.6, "spread": 2.1}, "400 °C": {"r²SCAN": -23.8, "PBEsol": -23.6, "RPBE": -22.1, "spread": 1.7}}}, "whole formula units": {"set mainly, in r²SCAN at 300 °C, by the": "Zr vacancy", "shares in that control, as d ln D / d ln(the carrier's rate)": {"Zr vacancy": 0.51, "Al antisite with a vacancy": 0.48}, "activation energy, eV": {"r²SCAN": 2.92, "PBEsol": 2.89, "RPBE": 2.69, "spread": "0.24 eV, or 8% of their mean size"}, "r²SCAN prefactor, cm²/s": 0.002, "r²SCAN activation volume, in atoms' volumes": 0.63, "log10 of D, in cm²/s": {"100 °C": {"r²SCAN": -42.2, "PBEsol": -42.0, "RPBE": -39.1, "spread": 3.1}, "300 °C": {"r²SCAN": -28.3, "PBEsol": -28.3, "RPBE": -26.4, "spread": 1.9}, "400 °C": {"r²SCAN": -24.5, "PBEsol": -24.5, "RPBE": -22.9, "spread": 1.6}}}}}, "0.2 at.% more Zr": {"in any direction": {"each carrier's activation energy at its limiting saddle, eV": {"Al vacancy": {"r²SCAN": 4.0, "PBEsol": 3.83, "RPBE": 3.6}, "Zr vacancy": {"r²SCAN": 3.42, "PBEsol": 3.41, "RPBE": 3.16}, "Al antisite with a vacancy": {"r²SCAN": 5.0, "PBEsol": 5.06, "RPBE": 4.61}, "divacancy": {"r²SCAN": 5.77, "PBEsol": 5.52, "RPBE": 5.2}, "Al interstitial": {"r²SCAN": 4.62, "PBEsol": 4.77, "RPBE": 4.37}, "Zr interstitial": {"r²SCAN": 4.71, "PBEsol": 4.67, "RPBE": 4.56}}, "Al": {"set mainly, in r²SCAN at 300 °C, by the": "Al interstitial", "shares in that control, as d ln D / d ln(the carrier's rate)": {"Al vacancy": 0.38, "Al interstitial": 0.62}, "activation energy, eV": {"r²SCAN": 4.37, "PBEsol": 3.83, "RPBE": 3.65, "spread": "0.72 eV, or 18% of their mean size"}, "r²SCAN prefactor, cm²/s": 70.0, "r²SCAN activation volume, in atoms' volumes": 0.7, "log10 of D, in cm²/s": {"100 °C": {"r²SCAN": -55.8, "PBEsol": -53.6, "RPBE": -50.4, "spread": 5.4}, "300 °C": {"r²SCAN": -36.6, "PBEsol": -35.5, "RPBE": -33.5, "spread": 3.1}, "400 °C": {"r²SCAN": -30.7, "PBEsol": -30.5, "RPBE": -28.5, "spread": 2.2}}}, "Zr": {"set mainly, in r²SCAN at 300 °C, by the": "Zr vacancy", "activation energy, eV": {"r²SCAN": 3.42, "PBEsol": 3.41, "RPBE": 3.16, "spread": "0.27 eV, or 8% of their mean size"}, "r²SCAN prefactor, cm²/s": 2.0, "r²SCAN activation volume, in atoms' volumes": 0.69, "log10 of D, in cm²/s": {"100 °C": {"r²SCAN": -45.9, "PBEsol": -45.7, "RPBE": -42.3, "spread": 3.6}, "300 °C": {"r²SCAN": -29.8, "PBEsol": -29.7, "RPBE": -27.4, "spread": 2.4}, "400 °C": {"r²SCAN": -25.3, "PBEsol": -25.2, "RPBE": -23.3, "spread": 2.0}}}, "whole formula units": {"set mainly, in r²SCAN at 300 °C, by the": "Al interstitial", "shares in that control, as d ln D / d ln(the carrier's rate)": {"Al vacancy": 0.38, "Al interstitial": 0.62}, "activation energy, eV": {"r²SCAN": 4.37, "PBEsol": 3.83, "RPBE": 3.65, "spread": "0.72 eV, or 18% of their mean size"}, "r²SCAN prefactor, cm²/s": 300.0, "r²SCAN activation volume, in atoms' volumes": 0.7, "log10 of D, in cm²/s": {"100 °C": {"r²SCAN": -55.2, "PBEsol": -53.0, "RPBE": -49.8, "spread": 5.4}, "300 °C": {"r²SCAN": -36.0, "PBEsol": -34.9, "RPBE": -32.9, "spread": 3.1}, "400 °C": {"r²SCAN": -30.1, "PBEsol": -29.9, "RPBE": -27.9, "spread": 2.2}}}}}}, "for reference, copper, calculated alike": {"set mainly, in r²SCAN at 300 °C, by the": "Cu vacancy", "activation energy, eV": {"r²SCAN": 1.96, "PBEsol": 2.07, "RPBE": 1.68, "spread": "0.39 eV, or 20% of their mean size"}, "r²SCAN prefactor, cm²/s": 0.05, "r²SCAN activation volume, in atoms' volumes": 0.83, "log10 of D, in cm²/s": {"100 °C": {"r²SCAN": -27.8, "PBEsol": -29.3, "RPBE": -24.1, "spread": 5.2}, "300 °C": {"r²SCAN": -18.6, "PBEsol": -19.5, "RPBE": -16.1, "spread": 3.4}, "400 °C": {"r²SCAN": -16.0, "PBEsol": -16.8, "RPBE": -13.9, "spread": 2.9}}}, "doubts": ["Some of these results are doubtful; see the notes after them."], "notes_on_the_results": {"doubts": ["It leaves out the Zr antisite with a vacancy, which could be faster."]}}